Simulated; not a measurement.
{"property": "energy of slip along a plane", "host": "Hf", "host_structure": "hcp", "slip": "slip by 1/3[1 -1 0 0] on (0 0 0 1)", "series": ["The slip by 1/3[1 -1 0 0] on (0 0 0 1) in hcp crystals", "Slip in hcp Hf"], "definition": "It's the generalised stacking-fault energy: the excess over the perfect crystal, for each unit of area, as the crystal above a plane slips on that below. Its highest value is the unstable fault energy, and isn't a dislocation's Peierls barrier. On the straight path the atoms and the cell relax only along the normal. No atom relaxes along the vector, and the plane keeps its smallest cell, so a lower route may exist.", "method": "r²SCAN, with plane waves and PAW, in a leaning periodic cell of 8 atoms with no vacuum, and one slip plane in its 20 Å. The learned potential PET-MAD mapped 77 shifts, up to 0.7 Å to either side of the straight path. It found no route over 4% lower, and r²SCAN's top fell by under 2% when it was shaken and freed sideways. The plane waves faded out smoothly about a cutoff of 330 eV, with Gaussian smearing of 0.2 eV, and energies are taken to zero width. It was relaxed on 14×14×3 k-points, and its energy is on 27×27×5. The DFT code's search for lower electronic states ran on each final structure, and included magnetic ones. PBEsol, RPBE and LDA repeated the highest points and the end as single points on r²SCAN's structures, at 300, 300 and 300 eV. The structures were scaled by 0.989 for PBEsol, 1.012 for RPBE and 0.977 for LDA, which brings the pure host to that functional's own volume. There is no spin–orbit coupling, and no vibration or temperature. Neighbours are listed out to 3.81 Å, or to 1.22 times the nearest one's distance if that is more.", "known_errors": "The energy of slip hasn't been checked against measurements. Cells half as long again moved six curves' tops by 0.3% on average. A search on a wider grid, with about four times the points, found no lower unbroken path for any of 20 curves drawn at random.", "doubts": ["Some of these results are doubtful; see the notes after them."], "geometry_r2SCAN": {"vector_in_the_printed_cells_ang": [0.0, 1.847, 0.0], "its_length_ang": 1.847, "gap_between_the_atomic_planes_ang": 2.524}, "straight_path": {"highest_energy_mJ_per_m2": {"r2SCAN": 515, "PBEsol": 437, "RPBE": 434, "LDA": 416}, "agreement": "The methods agree on the sign. They span 99, or 22% of their mean size.", "its_share_of_the_vector": 0.67, "steepest_slope_r2SCAN_GPa": 6.79, "curve_r2SCAN": {"share_of_the_vector": [0.1, 0.2, 0.3, 0.4, 0.5, 0.6, 0.67, 0.7, 0.8, 0.9, 1.0], "energy_mJ_per_m2": [36.3, 130, 250, 362, 444, 492, 515, 505, 439, 374, 346], "restoring_stress_GPa": [3.61, 5.73, 6.0, 5.14, 3.4, 1.39, -1.13, -2.05, -3.55, -2.58, 0.0], "expansion_along_the_normal_ang": [0.0, 0.02, 0.05, 0.08, 0.1, 0.12, 0.11, 0.11, 0.11, 0.1, 0.11], "largest_moment_muB": [0.0, 0.0, 0.0, 0.0, 0.2, 0.28, 0.0, 0.0, 0.0, 0.0, 0.0], "shortest_distance_across_the_plane_ang": ["Hf–Hf 3.09", "Hf–Hf 3.07", "Hf–Hf 3.08", "Hf–Hf 3.10", "Hf–Hf 3.11", "Hf–Hf 3.13", "Hf–Hf 3.12", "Hf–Hf 3.12", "Hf–Hf 3.11", "Hf–Hf 3.12", "Hf–Hf 3.16"]}, "at_the_highest_point_r2SCAN": {"on_the_coarser_mesh_mJ_per_m2": 514, "nearest_inequivalent_atoms": [{"element": "Hf", "height_ang": -3.82, "neighbours_ang": "3 Hf at 3.103, 3 Hf at 3.146, 6 Hf at 3.199"}, {"element": "Hf", "height_ang": -1.33, "neighbours_ang": "3 Hf at 3.103, 2 Hf at 3.122, 6 Hf at 3.199, 1 Hf at 3.622"}], "cell_ang": [[3.199, 0.0, 0.0], [1.599, 2.77, 0.0], [0.0, 1.237, 20.302]], "atoms_ang": ["Hf 1.599 0.923 1.208", "Hf 3.199 1.847 3.722", "Hf 1.599 0.923 6.269", "Hf 3.199 1.847 8.763", "Hf 1.599 2.161 11.425", "Hf 3.199 3.084 13.919", "Hf 1.599 2.161 16.466", "Hf 3.199 3.084 18.980"]}}, "energy_at_the_straight_path's_end_mJ_per_m2": {"r2SCAN": 346, "PBEsol": 326, "RPBE": 292, "LDA": 336}, "perfect_crystal_r2SCAN": {"space_group": "P6_3/mmc (194)", "unstrained_cell_to_which_the_indices_refer": {"a_ang": 3.198, "b_ang": 3.198, "c_ang": 5.047, "alpha": 90.0, "beta": 90.0, "gamma": 120.0}, "bulk_modulus_at_fixed_shape_and_sites_GPa": 110, "atoms": [{"element": "Hf", "neighbours_ang": "6 Hf at 3.127, 6 Hf at 3.199"}]}, "notes_on_the_results": {"doubts": ["r²SCAN gave atoms moments of up to 0.28 μB, though the host isn't a magnet. It tends to overstate metals' magnetism."]}, "run_times": ["r²SCAN relaxation of the perfect crystal, in the DFT code (2 atoms): 20 s on 8 vCPUs (AMD EPYC).", "a search of paths of slip on the learned potential PET-MAD (6 atoms): 25 s on 16 vCPUs (AMD EPYC).", "r²SCAN single points of the perfect crystal, in the DFT code (8 atoms): 308 s on 8 vCPUs (Intel Xeon).", "r²SCAN relaxations and single points along a slip, in the DFT code, 3 runs (8 atoms): 340 to 2,158 s each on 16 vCPUs (Intel Xeon, Intel Xeon 6975P-C).", "PBEsol search for the perfect crystal's volume, in the DFT code (2 atoms): 12 s on 8 vCPUs (Intel Xeon).", "PBEsol single points on r²SCAN's structures, in the DFT code (8 atoms): 162 s on 16 vCPUs (Intel Xeon).", "RPBE search for the perfect crystal's volume, in the DFT code (2 atoms): 15 s on 8 vCPUs (Intel Xeon).", "RPBE single points on r²SCAN's structures, in the DFT code (8 atoms): 127 s on 16 vCPUs (Intel Xeon).", "LDA search for the perfect crystal's volume, in the DFT code (2 atoms): 11 s on 8 vCPUs (Intel Xeon).", "LDA single points on r²SCAN's structures, in the DFT code (8 atoms): 171 s on 16 vCPUs (Intel Xeon)."]}